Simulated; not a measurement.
{"film": "amorphous In–Sn oxide (In:Sn = 9:1)", "defect": "one H in an oxygen vacancy", "series": "Single H atoms in oxygen vacancies in amorphous In–Sn oxide (In:Sn = 9:1), from site to site", "method": "Plane-wave PAW DFT in our DFT code, at the one k-point (¼, ¼, ¼) and at the film's own fixed lattice. r²SCAN found the structures, with the middle of a smooth cutoff at 330 eV in the searches and then at 540 eV. HSE06, DD-PBE0 and HISS are single points at those structures, at 510 eV. DD-PBE0 has 1/ε∞ = 0.242 of exact exchange, by the film's calculated ε∞, and HISS is a double range-separated hybrid. An even number of electrons was relaxed without spin, and then tested for a lower magnetic state in r²SCAN, but in the hybrids only at saddles with a narrow gap. \"HSE06, relaxed\" is no single point, but has each structure converged again in HSE06. At each charge DFT relaxed starting structures about the site, and for a full shell that stayed there a learned potential proposed more. The lowest form at the site was taken, which needn't be the lowest in the cell. Where hops were searched, it then settled, step by step, into any lower minimum that it reaches with its electrons kept, either over less than 0.2 eV or, if that minimum is no hop away, by a way no higher than its lowest hop. Values are for the settled form unless they say otherwise. Only forms with the H on metal were searched, and a hydroxyl beside trapped electrons may lie lower, as one did by 1.1 eV in r²SCAN in a cell of amorphous SnO₂. Further electrons count as the defect's if a metal within 4.2 Å of the H has a good share of them, so their trap may be a new bond beside it. Some starts at −1 moved metals, an O or the H by 1 to 3 Å to make room for one, and how fast such a form arises is unknown. The learned potential followed up only the first round of those starts, and only where that gave a new or lower form. A hop moves an O or H by over 1.5 Å to another site, or changes what an H is bonded to. It keeps any trapped electrons at every minimum and saddle on its way, and in r²SCAN has a barrier back of at least 0.15 eV. Its barrier is r²SCAN's highest saddle over the start, with no zero-point energy or correction for images. Where it has several, those within 0.1 eV of that one were tested too, and some lower ones, as where its prefactor is large. Its rate adds the waiting time over any of them that lengthens the wait by a quarter or more in some method. An untested one may still be the slowest. A rate is along that one way, and counts no time in any minimum but the start. A hop's end may fall further. A single hop may be undone, so these aren't the activation energies of diffusion. Climbing-image nudged elastic bands (NEBs) ran towards the likeliest neighbouring minima. A saddle was sought at each hump, and any that converged was relaxed down both sides, until saddles, or NEBs with no hump, joined the two ends, or a few rounds had run. The lowest hops found are given, with each sort of end in turn. Rates are from harmonic transition-state theory with quantum modes and no thermal expansion, times Skodje and Truhlar's tunnelling factor for a parabolic barrier. A prefactor is one saddle's rate divided by exp(−barrier/kT), so it includes the zero-point energy, which the barrier leaves out. Every method's rate has r²SCAN's prefactor, in which any other mode within 15 cm⁻¹ of zero counts as 15. The modes are the whole cell's, at the lower cutoff. Structures and charges are r²SCAN's. A metal counts as bonded to O and to H within 2.65 and 2.45 Å for In and 2.6 and 2.35 Å for Sn. A bond to O is broken or made if it passes that by 0.15 Å on both sides. Coordinates are in Å from the O, the vacant site, the H or the middle of two H.", "film's_making": "The film is modelled by 6 cubic and periodic cells of 153 atoms, with no surface and no hydrogen of their own. They're fully oxidised (In at +3, Sn at +4), so no cation dopes them, and they have no carriers. A learned potential cooled each from a melt, at 30 K/ps from 1,900 to 700 K, at no pressure. Its cations began mixed at random, and cells so small can't show whether they would separate. 6 more of this film's cells were dropped for beginning to crystallise. r²SCAN relaxed the cells to zero pressure, though a cube keeps a shear stress, mostly of 1 to 2 GPa, and aged them: it put a vacancy (neutral, and +2) or a proton at each O, or a hydride beside each metal atom, relaxed, undid that and relaxed again, and kept forms that were over 0.04 eV lower with no O–O or metal–metal bond. A wider search can still find lower ones. A sputtered or ALD film isn't made so, and its structure may differ.", "known_errors": "A random sample of defects was repeated, across some tens of amorphous oxides of In or Sn with various other cations. At the same structures, 55 r²SCAN barriers differed in VASP by 0.04 eV (root mean square; 5% of their mean). Against the RPA at the same structures, 227 barriers differed by 14% of their mean in r²SCAN, 8% in HSE06, 7% in DD-PBE0 and 18% in HISS (root mean squares). On average r²SCAN's were 7% lower, and HISS's 7% higher. The following tests are of the same methods in amorphous In–Ga–Zn oxides, and not in this film. At 34 sites r²SCAN's search was repeated with twice the effort and another seed. Of their 50 lowest barriers, 37 stayed within 0.05 eV. The rest moved by a median of 24%, and three several-fold, mostly as the defect began in another form. At the full cutoff and with opposite finite differences, 12 hops' r²SCAN prefactors moved by 0.08 of a decade (root mean square; 20%), but the harmonic approximation itself wasn't tested. Converged again in cells eight times as large, in r²SCAN at the lower cutoff, 61 barriers moved by 0.10 eV (root mean square; 12% of their mean), and most where the defect rearranges the film widely. Nine more had saddles whose filled level lay over r²SCAN's conduction edge or within 0.3 eV of it, and at least four of those ionised. Even with their electrons kept at the defect, the nine fell by 25% on average (17% in HSE06 at those structures), and two by over 75%.", "lab_check": "Nothing that this method gives for defects in this film has been checked against measurements. Against six measured amorphous oxides with Sn or Mg, HSE06's gaps were on average 31% too narrow, and HISS's and DD-PBE0's 12 and 15% off (root mean squares). What follows is of the same method in oxides of In, Ga and Zn alone. We found no measured barrier or rate that is known to be this defect's, so these values are unchecked. Models of films' anneals and transistors' drift that were built on like calculations have missed their tests against measurements.", "cell": {"atoms": "In54 Sn6 O93", "side_Å": 12.61, "film's_density_g/cm³": 6.94}, "site": "cell 4, site 101 (In4), an O that was chosen at random, apart from its cell's others", "charges": [{"charge": "+1", "start": {"vacant_O_site_in_the_perfect_film": {"its_metals_(and_how_many_O_each_has)": "In at 2.13 Å (5 O), In at 2.14 Å (6 O), In at 2.21 Å (6 O), In at 2.25 Å (6 O)", "Bader_charge_e": -1.28, "electron's_potential_energy_over_the_mean_at_O_eV": -0.27}, "hydrogen_is": "H on metal", "hydrogen": [{"nearest_O_Å": 2.627, "its_metals": "In at 1.96 Å (5 O), In at 2.07 Å (5 O), In at 2.43 Å (5 O)", "Bader_charge_e": -0.5}]}, "search": "50 relaxations at neighbouring places, 24 NEBs and 28 saddles", "ionising": "It can give electrons to the conduction band, as it becomes a hydroxyl. In r²SCAN the lowest such way found has its top 1.20 eV over the start. That is only an upper bound, and has no rate, since the band lies well over its true edge at this k-point.", "hops": [{"hop": "H moves among the metals", "saddles_on_the_way": 3, "H_moves_Å": [2.7], "film's_change": {"furthest_move": "O by 2.14 Å", "move_over_0.5_Å": "6 O and 2 In", "bonds_broken": "9 In–O", "bonds_made": "5 In–O"}, "saddle": {"its_unstable_mode_moves_most": "H", "hydrogen": [{"nearest_O_Å": 2.448, "its_metals": "In at 1.74 Å (4 O), In at 2.42 Å (6 O)", "Bader_charge_e": -0.39}], "atoms_within_3.5_Å_of_the_moving_H_xyz": "H 0.00 0.00 0.00; In 0.72 -1.58 0.09; In -0.38 2.35 0.40; O 1.65 1.73 -0.51; O -2.11 0.56 1.17; O -0.34 -0.03 -2.67; O -1.04 -2.38 1.08; In -2.17 0.28 -1.88; In 1.59 0.69 -2.36; O -1.36 2.23 -1.44; O 2.86 -1.06 -0.12; O 0.15 2.05 2.38; O 1.63 -2.02 2.07; In 3.16 0.86 0.77; O 0.77 -2.88 -1.57; In -1.11 0.63 3.13; Sn -2.85 -1.35 1.32", "imaginary_wavenumber_cm⁻¹": 102}, "end": {"hydrogen_is": "H on metal", "hydrogen": [{"nearest_O_Å": 2.518, "its_metals": "In at 1.81 Å (5 O), In at 2.40 Å (6 O)", "Bader_charge_e": -0.44}]}, "end_over_the_start_eV": {"r²SCAN": 0.42, "HSE06": 0.19, "DD-PBE0": 0.2, "HISS": 0.0}, "barrier_eV": {"r²SCAN": 0.74, "HSE06": 0.46, "DD-PBE0": 0.47, "HISS": 0.21, "HSE06, relaxed": 0.49}, "barrier's_range_across_methods": {"eV": 0.53, "percent_of_their_mean": 112}, "zero-point_change_eV": 0.1, "rates": {"100 °C": {"prefactor_THz": 0.033, "log10_of_the_rate_per_second": {"r²SCAN": 0.5, "HSE06": 4.4, "DD-PBE0": 4.2, "HISS": 7.7, "HSE06, relaxed": 3.9}, "range_in_decades": 7.1, "H's_rate_over_D's": 0.9}, "250 °C": {"prefactor_THz": 0.057, "log10_of_the_rate_per_second": {"r²SCAN": 3.6, "HSE06": 6.4, "DD-PBE0": 6.3, "HISS": 8.7, "HSE06, relaxed": 6.1}, "range_in_decades": 5.1, "H's_rate_over_D's": 0.9}, "400 °C": {"prefactor_THz": 0.074, "log10_of_the_rate_per_second": {"r²SCAN": 5.3, "HSE06": 7.5, "DD-PBE0": 7.4, "HISS": 9.3, "HSE06, relaxed": 7.2}, "range_in_decades": 4.0, "H's_rate_over_D's": 1.0}}, "notes": ["At the end, relaxing in HSE06 led to another structure, with a move of 0.5 Å, so that has no value."]}, {"hop": "H moves among the metals", "saddles_on_the_way": 3, "H_moves_Å": [4.01], "film's_change": {"furthest_move": "O by 1.92 Å", "move_over_0.5_Å": "7 O and 2 In", "bonds_broken": "9 In–O and 1 Sn–O", "bonds_made": "8 In–O"}, "saddle": {"its_unstable_mode_moves_most": "H", "hydrogen": [{"nearest_O_Å": 2.249, "its_metals": "In at 1.81 Å (5 O), In at 2.04 Å (5 O), In at 2.06 Å (5 O)", "Bader_charge_e": -0.44}], "atoms_within_3.5_Å_of_the_moving_H_xyz": "H 0.00 0.00 0.00; In -1.01 -1.36 0.65; In 0.63 1.65 1.02; In 1.71 -0.46 -1.06; O -0.61 0.28 2.15; O 0.98 1.58 -1.27; O -0.06 -1.70 -1.50; O 2.56 0.55 0.78; O -1.02 2.80 0.48; In -1.11 2.33 -1.60; O -2.33 0.48 -1.98; O -2.67 -1.89 -0.53; O -0.32 -2.97 1.66", "imaginary_wavenumber_cm⁻¹": 80}, "end": {"hydrogen_is": "H on metal", "hydrogen": [{"nearest_O_Å": 2.45, "its_metals": "In at 1.95 Å (5 O), In at 2.00 Å (5 O)", "Bader_charge_e": -0.46}]}, "end_over_the_start_eV": {"r²SCAN": 0.72, "HSE06": 0.8, "DD-PBE0": 0.79, "HISS": 0.93, "HSE06, relaxed": 0.72}, "barrier_eV": {"r²SCAN": 0.89, "HSE06": 0.98, "DD-PBE0": 0.98, "HISS": 1.1}, "barrier's_range_across_methods": {"eV": 0.21, "percent_of_their_mean": 22}, "zero-point_change_eV": 0.0, "rates": {"100 °C": {"prefactor_THz": 1.6, "log10_of_the_rate_per_second": {"r²SCAN": 0.2, "HSE06": -1.1, "DD-PBE0": -1.0, "HISS": -2.7}, "range_in_decades": 2.9, "H's_rate_over_D's": 0.9}, "250 °C": {"prefactor_THz": 1.8, "log10_of_the_rate_per_second": {"r²SCAN": 3.7, "HSE06": 2.8, "DD-PBE0": 2.8, "HISS": 1.6}, "range_in_decades": 2.1, "H's_rate_over_D's": 0.9}, "400 °C": {"prefactor_THz": 2.0, "log10_of_the_rate_per_second": {"r²SCAN": 5.6, "HSE06": 4.9, "DD-PBE0": 5.0, "HISS": 4.0}, "range_in_decades": 1.6, "H's_rate_over_D's": 1.0}}, "notes": ["At the saddle, a run in relaxed HSE06 failed."]}, {"hop": "from H on metal to a hydroxyl", "saddles_on_the_way": 2, "H_moves_Å": [2.54], "film's_change": {"furthest_move": "O by 1.13 Å", "move_over_0.5_Å": "9 O and 4 In", "bonds_broken": "8 In–O and 1 Sn–O", "bonds_made": "6 In–O"}, "saddle": {"its_unstable_mode_moves_most": "H", "hydrogen": [{"nearest_O_Å": 1.492, "its_metals": "In at 1.91 Å (4 O), In at 2.24 Å (5 O)", "Bader_charge_e": -0.14}], "atoms_within_3.5_Å_of_the_moving_H_xyz": "H 0.00 0.00 0.00; O 1.45 0.20 -0.29; In -1.43 -0.62 -1.09; In 0.66 2.11 0.35; In 0.42 -0.38 2.64; O 0.56 -2.15 1.54; In 2.27 -1.62 0.50; O 0.75 2.23 -1.86; O -0.36 -0.76 -2.92; O -2.36 1.37 -1.36; O -0.95 -2.70 -1.12; In -2.64 1.60 0.83; O 0.65 1.77 2.59; In 1.93 0.56 -2.51; O -1.16 3.06 0.94", "imaginary_wavenumber_cm⁻¹": 1214}, "end": {"hydrogen_is": "a hydroxyl", "hydrogen": [{"nearest_O_Å": 0.974, "next_O_Å": 2.68, "between_those_O_Å": 3.39, "nearest_O's_metals": "In at 2.21 Å (6 O), In at 2.29 Å (5 O), In at 2.39 Å (5 O)", "Bader_charge_e": 0.49}], "trapped_electrons": {"of_the_highest_filled_level": "In with 4 O has 12% (and gains 0.51 e), In with 5 O has 8% (and gains 0.29 e)", "closest_of_those_metals": "In–In at 3.09 Å, against 3.20 in the perfect film"}}, "end_over_the_start_eV": {"r²SCAN": 0.37, "HSE06": 0.3, "DD-PBE0": 0.32, "HISS": 0.5, "HSE06, relaxed": 0.23}, "barrier_eV": {"r²SCAN": 1.34, "HSE06": 1.34, "DD-PBE0": 1.35, "HISS": 1.49, "HSE06, relaxed": 1.29}, "barrier's_range_across_methods": {"eV": 0.2, "percent_of_their_mean": 15}, "zero-point_change_eV": -0.03, "rates": {"100 °C": {"prefactor_THz": 22.0, "log10_of_the_rate_per_second": {"r²SCAN": -4.7, "HSE06": -4.7, "DD-PBE0": -4.8, "HISS": -6.8, "HSE06, relaxed": -4.0}, "range_in_decades": 2.7, "H's_rate_over_D's": 3.1}, "250 °C": {"prefactor_THz": 10.0, "log10_of_the_rate_per_second": {"r²SCAN": 0.1, "HSE06": 0.1, "DD-PBE0": 0.0, "HISS": -1.3, "HSE06, relaxed": 0.6}, "range_in_decades": 1.9, "H's_rate_over_D's": 2.0}, "400 °C": {"prefactor_THz": 7.6, "log10_of_the_rate_per_second": {"r²SCAN": 2.9, "HSE06": 2.9, "DD-PBE0": 2.8, "HISS": 1.7, "HSE06, relaxed": 3.3}, "range_in_decades": 1.5, "H's_rate_over_D's": 1.7}}, "notes": ["At the end, in r²SCAN, the highest filled level lies over the conduction edge or within 0.3 eV of it, so in a larger cell the band may take its electrons."]}]}], "note_on_the_runs": "A run of rough relaxations has up to four, with the time of all and the steps of the longest.", "run_times": ["rough r²SCAN relaxations of a search, in our DFT code, 18 runs (153 atoms): 443 to 2,347 s each on 4 vCPUs (AMD EPYC, Intel Xeon).", "rough r²SCAN bands, with their saddles and descents, in our DFT code, 24 runs (153 atoms): 105 to 5,291 s each on 4 vCPUs (AMD EPYC, Intel Xeon).", "r²SCAN saddle search and single point, in our DFT code, 4 runs (153 atoms): 163 to 664 s each on 8 vCPUs (AMD EPYC, Intel Xeon).", "single points in HSE06, DD-PBE0, HISS, with the search for lower states, in our DFT code, 6 runs (153 atoms): 36 to 96 s each on one H100.", "HSE06 saddle search and single point, in our DFT code, 2 runs (153 atoms): 28 to 33 s each on one H100.", "r²SCAN relaxation and single point, in our DFT code, 3 runs (153 atoms): 349 to 551 s each on 8 vCPUs (Intel Xeon).", "HSE06 relaxation and single point, in our DFT code, 3 runs (153 atoms): 23 to 31 s each on one H100.", "the whole cell's rough r²SCAN force constants, by finite differences, in our DFT code, 6 runs (153 atoms): 150 to 196 s each on one H100.", "single points in r²SCAN, HSE06, DD-PBE0, HISS, with the search for lower states, in our DFT code, 3 runs (153 atoms): 38 to 46 s each on one H100."]}